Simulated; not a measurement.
{"material": "I-42m Ag₂ZnSnS₄(001) on F-43m BP(110)", "family": "junctions of semiconductors and insulators", "design": {"substrate": "BP", "film": "Ag2ZnSnS4", "fit": 1}, "method": "One abrupt interface between two stoichiometric slabs in vacuum, at 0 K, with the film strained to the substrate. Indices are on the axes of each space group's standard setting. Each crystal was relaxed beforehand in r²SCAN+rVV10 in VASP. The learned potential PET-MAD ranked its faces and endings, and with D3 chose the arrangement, and but for magnetic metals and some other magnets set the film's thinning and inner displacements and each slab's far face, which DFT holds as they are. r²SCAN+rVV10 in our DFT code (PAW, 480 eV, dipole correction) relaxed up to 6 Å on each side of the interface, and the same atoms of each slab alone, for up to three pairs of endings. The values are those of the pair with the highest work of separation less the cost of its two cuts, which is the potential's less what the bare slabs gain in DFT. Band edges are those of the unstrained bulk crystals in HSE06, plus any spin–orbit shift from r²SCAN in VASP, lined up by the atoms' potentials in each slab's middle, and followed to the interface along any field there.", "check_against_measurements": {"summary": "The valence offsets were compared with published measurements on 103 pairs, whatever face was measured, and the conduction offsets on 40, many of them derived from measured gaps. They were 0.91 and 0.93 eV off (root mean square). Half of the valence offsets were within 0.38 eV, but 19 missed by over 1 eV, and the worst by 3.9 eV. Sorted afterwards, those with a face that is said to be made neutral by a partly filled plane, or with a warning of a field, did no better than predicting no change, and those with a gap of over 6 eV were about 1.2 eV off. The work and the dipole are unchecked. About a fifth of the library was added after this comparison: most of its magnets, ordered alloys and semimetals, every crystal of over 24 atoms, and those with Pr, Nd or a noble gas.", "properties": {"valence offset": {"bar": "missed, with a mean error in a change of 0.92 eV, against a bar of 0.35 and 1.76 for predicting no change", "least_change_taken_as_resolved": "0.95 eV"}, "conduction offset": {"bar": "missed, with a mean error in a change of 0.70 eV, against a bar of 0.35 and 1.42 for predicting no change", "least_change_taken_as_resolved": "0.95 eV"}}}, "warnings": ["Nothing tests how far the two crystals would react in time, or whether this interface could be grown. Other faces, endings or oxygen contents can give very different values."], "caution": "Some of these results are doubtful; see the notes after them.", "substrate": {"formula": "BP", "space_group": "F-43m", "lattice_lengths_A": [4.527, 4.527, 4.527], "face": "(110)", "cells_in_the_ending": 1, "outer_planes_before_relaxing": "BP, BP at 1.6 Å", "on_the_relaxed_bare_face": "each element's outermost atom lies at a depth of 0.0 Å for P and 0.5 Å for B", "hse06_gap_eV": 1.95, "r2scan_rvv10_gap_without_spin_orbit_coupling_eV": 1.38, "spin_orbit_coupling_included": false, "bare_ionisation_energy_eV": 6.09, "bare_electron_affinity_eV": 4.14}, "film": {"formula": "Ag2ZnSnS4", "space_group": "I-42m", "lattice_lengths_A": [5.451, 5.451, 12.152], "face": "(001)", "cells_in_the_ending": 1, "outer_planes_before_relaxing": "Ag, S₂ at 1.6 Å (the cut goes through a plane of Ag₂, and leaves it partly filled, with Ag)", "on_the_relaxed_bare_face": "each element's outermost atom lies at a depth of 0.0 Å for Ag, 0.4 Å for S, 1.8 Å for Zn and 1.9 Å for Sn", "note": "The lattice lengths are the unstrained crystal's, and the bare levels the strained film's.", "hse06_gap_eV": 1.32, "r2scan_rvv10_gap_without_spin_orbit_coupling_eV": 0.64, "spin_orbit_coupling_included": true, "bare_ionisation_energy_eV": 5.62, "bare_electron_affinity_eV": 4.29}, "fit": "3 cells of Ag₂ZnSnS₄(001) on 6 of BP(110), with [010] along [1-1-2], in 86.9 Å² and 264 atoms; the film is strained by +1.7% and −4.1% in the plane and +1.5% along its normal", "values": {"valence_offset_eV": 0.48, "conduction_offset_eV": -0.14, "work_of_separation_J_per_m2": 0.57, "shortest_distance_across_A": 2.34, "interface_dipole_eV": 0.01, "alignment": "between types I and II, as the two conduction edges are nearly level"}, "standard_errors": {}, "definitions": {"valence_offset_eV": "The film's valence edge less the substrate's.", "conduction_offset_eV": "The film's conduction edge less the substrate's.", "work_of_separation_J_per_m2": "The energy to part the interface into two relaxed slabs, with the film still strained.", "shortest_distance_across_A": "The shortest distance between an atom of the substrate and one of the film.", "interface_dipole_eV": "How far joining raises the film's levels against the substrate's, from where a common vacuum level puts them."}, "search": ["the learned potential PET-MAD, with D3's dispersion, relaxed 32 placings, and has a work of separation of 0.61 J/m² for this one", "BP ends, before relaxing and in one cell of its face, in BP, BP at 1.6 Å", "Ag₂ZnSnS₄ ends, before relaxing and in one cell of its face, in Ag, S₂ at 1.6 Å (the cut goes through a plane of Ag₂, and leaves it partly filled, with Ag)"], "other_endings": [], "bonding": "shortest distance across 2.34 Å (Ag–B, the film's atom first); contacts within 1.17 times their covalent radii and 0.7 Å of both atoms' shortest: Ag–B 2.3 per nm² at 2.34–2.38 Å, Ag–P 4.6 per nm² at 2.37–2.74 Å", "structure": {"cell_A": [[3.201, 4.527, 0.0], [-12.804, 9.054, 0.0], [0.0, 0.0, 60.48]], "symbols": "B P B P B P B P B P B P B P B P B P B P B P B P B P B P B P B P B P B P B P B P B P B P B P B P B P B P B P B P B P B P B P B P B P B P B P B P B P B P B P B P B P B P B P B P B P B P B P B P B P B P B P B P B P B P B P B P B P B P B P B P B P B P B P B P B P B P B P B P B P B P B P B P B P B P B P B P B P B P B P B P B P B P B P B P Ag S S Zn Sn S S Ag Ag S S Zn Sn S S Ag Ag S S Zn Sn S S Ag Ag S S Zn Sn S S Ag Ag S S Zn Sn S S Ag Ag S S Zn Sn S S Ag Ag S S Zn Sn S S Ag Ag S S Zn Sn S S Ag Ag S S Zn Sn S S Ag Ag S S Zn Sn S S Ag Ag S S Zn Sn S S Ag Ag S S Zn Sn S S Ag", "substrate_atoms": 168, "positions_from_the_learned_potential_A": [[-8.0, 11.08, 7.64], [-9.6, 10.14, 7.17], [-9.6, 9.06, 8.89], [-11.2, 7.95, 8.91], [-8.0, 11.32, 10.52], [-9.6, 10.18, 10.51], [-9.6, 9.05, 12.11], [-8.0, 12.45, 12.11], [-8.0, 11.32, 13.71], [-9.6, 10.19, 13.71], [-9.6, 9.05, 15.32], [-11.2, 7.92, 15.32], [-8.0, 11.32, 16.92], [-9.6, 10.19, 16.92], [-9.6, 9.05, 18.52], [-11.2, 7.92, 18.52], [-8.0, 11.32, 20.12], [-9.6, 10.19, 20.12], [-9.6, 9.05, 21.72], [-11.2, 7.92, 21.72], [-8.01, 11.32, 23.31], [-9.61, 10.19, 23.32], [-9.61, 9.05, 24.91], [-8.01, 12.44, 24.91], [-8.02, 11.31, 26.51], [-9.61, 10.17, 26.54], [-9.58, 8.84, 27.92], [-8.01, 12.35, 28.25], [-4.8, 6.56, 7.64], [-6.4, 5.61, 7.17], [-6.4, 4.53, 8.89], [-4.8, 7.95, 8.91], [-4.8, 6.79, 10.52], [-6.4, 5.66, 10.51], [-6.4, 4.53, 12.11], [-4.8, 7.92, 12.11], [-4.8, 6.79, 13.71], [-6.4, 5.66, 13.71], [-6.4, 4.53, 15.32], [-4.8, 7.92, 15.32], [-4.8, 6.79, 16.92], [-6.4, 5.66, 16.92], [-6.4, 4.53, 18.52], [-4.8, 7.92, 18.52], [-4.8, 6.79, 20.12], [-6.4, 5.66, 20.12], [-6.4, 4.53, 21.72], [-4.8, 7.92, 21.72], [-4.8, 6.79, 23.31], [-6.4, 5.66, 23.31], [-6.4, 4.53, 24.89], [-4.8, 7.93, 24.9], [-4.8, 6.81, 26.5], [-6.4, 5.7, 26.49], [-3.17, 8.86, 27.79], [-4.79, 7.92, 28.17], [-8.0, 6.56, 7.64], [-6.4, 10.14, 7.17], [-6.4, 9.06, 8.89], [-8.0, 7.95, 8.91], [-8.0, 6.79, 10.52], [-6.4, 10.18, 10.51], [-6.4, 9.05, 12.11], [-8.0, 7.92, 12.11], [-8.0, 6.79, 13.71], [-6.4, 10.19, 13.71], [-6.4, 9.05, 15.32], [-8.0, 7.92, 15.32], [-8.0, 6.79, 16.92], [-6.4, 10.19, 16.92], [-6.4, 9.05, 18.52], [-8.0, 7.92, 18.52], [-8.0, 6.79, 20.12], [-6.4, 10.19, 20.12], [-6.4, 9.05, 21.72], [-8.0, 7.92, 21.72], [-8.0, 6.79, 23.31], [-6.4, 10.19, 23.31], [-6.4, 9.05, 24.9], [-8.01, 7.92, 24.91], [-8.0, 6.79, 26.5], [-6.41, 10.22, 26.51], [-6.42, 8.85, 27.81], [-7.98, 7.85, 28.22], [-1.6, 6.56, 7.64], [-3.2, 5.61, 7.17], [-3.2, 4.53, 8.89], [-4.8, 3.43, 8.91], [-1.6, 6.79, 10.52], [-3.2, 5.66, 10.51], [-3.2, 4.53, 12.11], [-1.6, 7.92, 12.11], [-1.6, 6.79, 13.71], [-3.2, 5.66, 13.71], [-3.2, 4.53, 15.32], [-4.8, 3.4, 15.32], [-1.6, 6.79, 16.92], [-3.2, 5.66, 16.92], [-3.2, 4.53, 18.52], [-4.8, 3.4, 18.52], [-1.6, 6.79, 20.12], [-3.2, 5.66, 20.12], [-3.2, 4.53, 21.72], [-4.8, 3.4, 21.72], [-1.6, 6.79, 23.32], [-3.2, 5.66, 23.32], [-3.2, 4.53, 24.91], [-4.8, 3.4, 24.92], [-1.61, 6.81, 26.54], [-3.21, 5.7, 26.52], [-3.24, 4.33, 27.82], [-1.61, 7.9, 28.27], [-11.2, 11.08, 7.64], [0.0, 1.09, 7.17], [0.0, 0.0, 8.89], [1.6, 3.43, 8.91], [-11.2, 11.32, 10.52], [0.0, 1.13, 10.51], [0.0, 0.0, 12.11], [1.6, 3.4, 12.11], [1.6, 2.26, 13.71], [-0.0, 1.13, 13.71], [0.0, 0.0, 15.32], [1.6, 3.4, 15.32], [1.6, 2.26, 16.92], [-0.0, 1.13, 16.92], [0.0, 0.0, 18.52], [1.6, 3.4, 18.52], [1.6, 2.26, 20.12], [-0.0, 1.13, 20.12], [0.0, 0.0, 21.72], [1.6, 3.4, 21.72], [1.6, 2.26, 23.32], [-0.0, 1.13, 23.32], [-9.61, 13.57, 24.92], [1.6, 3.39, 24.94], [-11.2, 11.29, 26.55], [0.0, 1.14, 26.55], [-9.59, 13.33, 27.85], [1.6, 3.36, 28.23], [-1.6, 2.03, 7.64], [0.0, 5.61, 7.17], [0.0, 4.53, 8.89], [-1.6, 3.43, 8.91], [-1.6, 2.26, 10.52], [0.0, 5.66, 10.51], [-0.0, 4.53, 12.11], [-1.6, 3.4, 12.11], [-1.6, 2.26, 13.71], [-0.0, 5.66, 13.71], [-0.0, 4.53, 15.32], [-1.6, 3.4, 15.32], [-1.6, 2.26, 16.92], [-0.0, 5.66, 16.92], [-0.0, 4.53, 18.52], [-1.6, 3.4, 18.52], [-1.6, 2.26, 20.12], [-0.0, 5.66, 20.12], [-0.0, 4.53, 21.72], [-1.6, 3.4, 21.72], [-1.6, 2.26, 23.32], [0.0, 5.66, 23.32], [-0.0, 4.53, 24.92], [-1.6, 3.39, 24.93], [-1.6, 2.25, 26.54], [-0.01, 5.7, 26.53], [-0.01, 4.35, 27.85], [-1.63, 3.38, 28.2], [-3.91, 3.21, 53.31], [-2.93, 7.35, 52.9], [-5.96, 6.64, 52.9], [-6.05, 4.73, 51.48], [-2.32, 5.48, 51.44], [-4.24, 5.09, 50.02], [-4.66, 8.91, 50.02], [-4.47, 7.0, 48.35], [-3.93, 3.22, 48.37], [-6.35, 6.66, 46.69], [-2.58, 7.32, 46.7], [-2.33, 5.48, 45.28], [-6.07, 4.73, 45.27], [-4.79, 8.88, 43.86], [-4.14, 5.11, 43.86], [-3.94, 3.22, 42.18], [-4.46, 6.99, 42.2], [-2.61, 7.41, 40.53], [-6.32, 6.57, 40.53], [-6.07, 4.73, 39.12], [-2.33, 5.48, 39.1], [-4.26, 5.11, 37.69], [-4.67, 8.88, 37.69], [-4.47, 7.0, 36.01], [-3.93, 3.22, 36.03], [-6.35, 6.71, 34.35], [-2.59, 7.3, 34.36], [-2.31, 5.47, 32.9], [-6.1, 4.73, 32.95], [-4.82, 9.04, 31.54], [-4.12, 4.84, 31.57], [-4.58, 6.78, 30.24], [-8.18, 6.23, 53.31], [-7.2, 10.36, 52.9], [-10.22, 9.65, 52.9], [-10.32, 7.74, 51.48], [-6.58, 8.5, 51.44], [-8.51, 8.1, 50.02], [-8.93, 11.93, 50.02], [-8.74, 10.01, 48.35], [-8.2, 6.24, 48.37], [-10.62, 9.68, 46.69], [-6.85, 10.34, 46.7], [-6.6, 8.5, 45.28], [-10.33, 7.74, 45.27], [-9.06, 11.9, 43.86], [-8.41, 8.13, 43.86], [-8.2, 6.24, 42.18], [-8.73, 10.01, 42.2], [-6.88, 10.43, 40.53], [-10.58, 9.58, 40.53], [-10.33, 7.75, 39.12], [-6.6, 8.5, 39.1], [-8.53, 8.12, 37.69], [-8.94, 11.9, 37.69], [-8.74, 10.01, 36.01], [-8.2, 6.24, 36.03], [-10.61, 9.68, 34.43], [-6.85, 10.39, 34.36], [-6.64, 8.56, 32.9], [-10.33, 7.8, 32.92], [-9.12, 12.05, 31.61], [-8.45, 8.2, 31.46], [-8.54, 10.28, 29.86], [-12.45, 9.25, 53.31], [1.34, 4.33, 52.9], [-1.69, 3.62, 52.9], [-1.78, 1.71, 51.48], [-10.85, 11.52, 51.44], [0.03, 2.07, 50.02], [-0.39, 5.89, 50.02], [-0.2, 3.98, 48.35], [-12.47, 9.26, 48.37], [-2.08, 3.64, 46.69], [1.69, 4.3, 46.7], [-10.87, 11.52, 45.28], [-1.8, 1.71, 45.27], [-0.53, 5.86, 43.86], [0.13, 2.09, 43.86], [-12.47, 9.26, 42.18], [-0.2, 3.98, 42.2], [1.65, 4.4, 40.53], [-2.05, 3.55, 40.53], [-1.8, 1.71, 39.12], [-10.87, 11.52, 39.1], [0.01, 2.09, 37.69], [-0.4, 5.86, 37.69], [-0.2, 3.98, 36.01], [-12.47, 9.26, 36.03], [-2.08, 3.64, 34.36], [1.66, 4.3, 34.41], [-10.86, 11.5, 33.01], [-1.81, 1.69, 32.94], [-0.51, 5.95, 31.47], [0.18, 1.86, 31.62], [-0.1, 3.86, 30.22]], "relaxed_positions_A": [[-8.0, 11.08, 7.64], [-9.6, 10.14, 7.17], [-9.6, 9.06, 8.89], [-11.2, 7.95, 8.91], [-8.0, 11.32, 10.52], [-9.6, 10.18, 10.51], [-9.6, 9.05, 12.11], [-8.0, 12.45, 12.11], [-8.0, 11.32, 13.71], [-9.6, 10.19, 13.71], [-9.6, 9.05, 15.32], [-11.2, 7.92, 15.32], [-8.0, 11.32, 16.92], [-9.6, 10.19, 16.92], [-9.6, 9.05, 18.52], [-11.2, 7.92, 18.52], [-8.0, 11.32, 20.12], [-9.6, 10.19, 20.12], [-9.6, 9.05, 21.72], [-11.2, 7.92, 21.72], [-8.0, 11.32, 23.32], [-9.6, 10.18, 23.33], [-9.6, 9.05, 24.93], [-8.0, 12.44, 24.94], [-8.01, 11.31, 26.54], [-9.59, 10.15, 26.57], [-9.53, 8.91, 28.08], [-7.99, 12.36, 28.27], [-4.8, 6.56, 7.64], [-6.4, 5.61, 7.17], [-6.4, 4.53, 8.89], [-4.8, 7.95, 8.91], [-4.8, 6.79, 10.52], [-6.4, 5.66, 10.51], [-6.4, 4.53, 12.11], [-4.8, 7.92, 12.11], [-4.8, 6.79, 13.71], [-6.4, 5.66, 13.71], [-6.4, 4.53, 15.32], [-4.8, 7.92, 15.32], [-4.8, 6.79, 16.92], [-6.4, 5.66, 16.92], [-6.4, 4.53, 18.52], [-4.8, 7.92, 18.52], [-4.8, 6.79, 20.12], [-6.4, 5.66, 20.12], [-6.4, 4.53, 21.72], [-4.8, 7.92, 21.72], [-4.8, 6.79, 23.31], [-6.4, 5.66, 23.31], [-6.39, 4.52, 24.89], [-4.8, 7.93, 24.91], [-4.79, 6.78, 26.48], [-6.39, 5.68, 26.49], [-3.16, 8.83, 27.77], [-4.78, 7.89, 28.15], [-8.0, 6.56, 7.64], [-6.4, 10.14, 7.17], [-6.4, 9.06, 8.89], [-8.0, 7.95, 8.91], [-8.0, 6.79, 10.52], [-6.4, 10.18, 10.51], [-6.4, 9.05, 12.11], [-8.0, 7.92, 12.11], [-8.0, 6.79, 13.71], [-6.4, 10.19, 13.71], [-6.4, 9.05, 15.32], [-8.0, 7.92, 15.32], [-8.0, 6.79, 16.92], [-6.4, 10.19, 16.92], [-6.4, 9.05, 18.52], [-8.0, 7.92, 18.52], [-8.0, 6.79, 20.12], [-6.4, 10.19, 20.12], [-6.4, 9.05, 21.72], [-8.0, 7.92, 21.72], [-8.0, 6.79, 23.31], [-6.4, 10.19, 23.32], [-6.4, 9.05, 24.91], [-8.0, 7.92, 24.92], [-7.98, 6.78, 26.51], [-6.39, 10.21, 26.53], [-6.41, 8.8, 27.78], [-7.96, 7.8, 28.24], [-1.6, 6.56, 7.64], [-3.2, 5.61, 7.17], [-3.2, 4.53, 8.89], [-4.8, 3.43, 8.91], [-1.6, 6.79, 10.52], [-3.2, 5.66, 10.51], [-3.2, 4.53, 12.11], [-1.6, 7.92, 12.11], [-1.6, 6.79, 13.71], [-3.2, 5.66, 13.71], [-3.2, 4.53, 15.32], [-4.8, 3.4, 15.32], [-1.6, 6.79, 16.92], [-3.2, 5.66, 16.92], [-3.2, 4.53, 18.52], [-4.8, 3.4, 18.52], [-1.6, 6.79, 20.12], [-3.2, 5.66, 20.12], [-3.2, 4.53, 21.72], [-4.8, 3.4, 21.72], [-1.59, 6.79, 23.32], [-3.19, 5.66, 23.32], [-3.19, 4.51, 24.92], [-4.79, 3.39, 24.93], [-1.6, 6.8, 26.55], [-3.2, 5.68, 26.52], [-3.23, 4.31, 27.82], [-1.61, 7.86, 28.29], [-11.2, 11.08, 7.64], [0.0, 1.09, 7.17], [0.0, 0.0, 8.89], [1.6, 3.43, 8.91], [-11.2, 11.32, 10.52], [0.0, 1.13, 10.51], [0.0, 0.0, 12.11], [1.6, 3.4, 12.11], [1.6, 2.26, 13.71], [0.0, 1.13, 13.71], [0.0, 0.0, 15.32], [1.6, 3.4, 15.32], [1.6, 2.26, 16.92], [0.0, 1.13, 16.92], [0.0, 0.0, 18.52], [1.6, 3.4, 18.52], [1.6, 2.26, 20.12], [0.0, 1.13, 20.12], [0.0, 0.0, 21.72], [1.6, 3.4, 21.72], [1.6, 2.26, 23.33], [0.0, 1.13, 23.33], [-9.6, 13.57, 24.92], [1.61, 3.38, 24.95], [-11.18, 11.28, 26.56], [0.01, 1.13, 26.55], [-9.59, 13.32, 27.85], [1.6, 3.33, 28.25], [-1.6, 2.03, 7.64], [0.0, 5.61, 7.17], [0.0, 4.53, 8.89], [-1.6, 3.43, 8.91], [-1.6, 2.26, 10.52], [0.0, 5.66, 10.51], [0.0, 4.53, 12.11], [-1.6, 3.4, 12.11], [-1.6, 2.26, 13.71], [0.0, 5.66, 13.71], [0.0, 4.53, 15.32], [-1.6, 3.4, 15.32], [-1.6, 2.26, 16.92], [0.0, 5.66, 16.92], [0.0, 4.53, 18.52], [-1.6, 3.4, 18.52], [-1.6, 2.26, 20.12], [0.0, 5.66, 20.12], [0.0, 4.53, 21.72], [-1.6, 3.4, 21.72], [-1.6, 2.26, 23.33], [0.01, 5.65, 23.33], [0.0, 4.52, 24.94], [-1.59, 3.38, 24.94], [-1.6, 2.23, 26.55], [-0.0, 5.68, 26.55], [-0.01, 4.34, 27.88], [-1.62, 3.36, 28.21], [-3.94, 3.27, 53.28], [-2.96, 7.4, 52.87], [-5.99, 6.69, 52.87], [-6.08, 4.78, 51.45], [-2.35, 5.54, 51.41], [-4.27, 5.14, 50.0], [-4.69, 8.97, 50.0], [-4.5, 7.05, 48.32], [-3.96, 3.28, 48.34], [-6.38, 6.72, 46.67], [-2.61, 7.38, 46.67], [-2.36, 5.54, 45.26], [-6.1, 4.78, 45.24], [-4.83, 8.94, 43.83], [-4.17, 5.17, 43.83], [-3.97, 3.28, 42.15], [-4.5, 7.05, 42.17], [-2.65, 7.47, 40.5], [-6.35, 6.63, 40.5], [-6.1, 4.79, 39.09], [-2.36, 5.54, 39.07], [-4.29, 5.16, 37.66], [-4.71, 8.94, 37.66], [-4.5, 7.05, 35.99], [-3.96, 3.28, 36.01], [-6.4, 6.79, 34.27], [-2.62, 7.35, 34.31], [-2.33, 5.51, 32.87], [-6.13, 4.79, 32.93], [-4.83, 9.13, 31.46], [-4.14, 4.88, 31.54], [-4.57, 6.86, 30.27], [-8.21, 6.29, 53.28], [-7.23, 10.42, 52.87], [-10.26, 9.71, 52.87], [-10.35, 7.8, 51.45], [-6.62, 8.56, 51.41], [-8.54, 8.16, 50.0], [-8.96, 11.98, 50.0], [-8.77, 10.07, 48.32], [-8.23, 6.3, 48.34], [-10.65, 9.74, 46.67], [-6.88, 10.4, 46.67], [-6.63, 8.56, 45.26], [-10.37, 7.8, 45.24], [-9.09, 11.95, 43.83], [-8.44, 8.19, 43.83], [-8.24, 6.3, 42.15], [-8.77, 10.07, 42.17], [-6.92, 10.49, 40.5], [-10.62, 9.64, 40.5], [-10.37, 7.8, 39.09], [-6.63, 8.56, 39.07], [-8.56, 8.18, 37.66], [-8.97, 11.96, 37.66], [-8.77, 10.07, 35.99], [-8.23, 6.3, 36.01], [-10.63, 9.73, 34.41], [-6.87, 10.42, 34.31], [-6.67, 8.63, 32.8], [-10.36, 7.85, 32.92], [-9.14, 12.12, 31.6], [-8.56, 8.31, 31.36], [-9.0, 10.35, 29.85], [-12.48, 9.31, 53.28], [1.3, 4.39, 52.87], [-1.72, 3.68, 52.87], [-1.82, 1.77, 51.45], [-10.88, 11.57, 51.41], [-0.0, 2.13, 50.0], [-0.43, 5.95, 50.0], [-0.23, 4.04, 48.32], [-12.5, 9.32, 48.34], [-2.11, 3.7, 46.67], [1.65, 4.36, 46.67], [-10.9, 11.58, 45.26], [-1.83, 1.77, 45.24], [-0.56, 5.92, 43.83], [0.1, 2.15, 43.83], [-12.51, 9.32, 42.15], [-0.23, 4.03, 42.17], [1.62, 4.45, 40.5], [-2.08, 3.61, 40.5], [-1.83, 1.77, 39.09], [-10.9, 11.57, 39.07], [-0.03, 2.15, 37.66], [-0.44, 5.92, 37.66], [-0.23, 4.04, 35.99], [-12.5, 9.32, 36.01], [-2.1, 3.68, 34.32], [1.63, 4.35, 34.38], [-10.9, 11.55, 33.0], [-1.83, 1.72, 32.92], [-0.52, 5.99, 31.42], [0.16, 1.9, 31.58], [-0.08, 3.91, 30.21]], "largest_force_eV_per_A": 0.047}, "notes_on_the_results": {"known_limit": "Our DFT code often warns that a k-mesh, which is shifted off Γ, lacks the crystal's symmetry. For 107 bulk crystals with that warning, the HSE06 gaps were within 0.1 eV of VASP's. Its effect on the slabs is untested. ", "warnings": ["Ag₂ZnSnS₄'s bare levels, and so the dipole, are those of its partly filled plane, and may be far from a real surface's. So may the line-up, where the crystals hardly bond.", "Alone, the slab of Ag₂ZnSnS₄ has rearranged, moving an atom of Ag by 1.2 Å. Its bare levels are that slab's, and the work is measured against it."]}, "run_times": ["structure search with the learned potential PET-MAD and D3 (264 atoms): 498 s on 16 vCPUs (Intel Xeon).", "r²SCAN+rVV10 potentials and edges of a bulk crystal in our DFT code, 2 runs (2 to 8 atoms): 5 to 6 s each on 16 vCPUs (AMD EPYC, Intel Xeon).", "HSE06 band edges of a bulk crystal in our DFT code, 2 runs (2 to 8 atoms): 7 to 12 s each on 16 vCPUs (AMD EPYC, Intel Xeon).", "r²SCAN+rVV10 relaxation of a slab in our DFT code, 3 runs (96 to 264 atoms): 90 to 859 s each on 16 vCPUs (AMD EPYC).", "r²SCAN+rVV10 single point of a slab in our DFT code, 3 runs (96 to 264 atoms): 69 to 513 s each on 16 vCPUs (AMD EPYC)."]}